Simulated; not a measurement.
{"series": "added F (1/3 for each (1×1) cell), on bare (10-10) faces of the class: nitride", "what_changes": "the material, and with it the slab's cell and thickness", "about": "These values are gathered from the members' own records, and the series may have further members that aren't given here. A pair of members is compared in the methods that have both. The methods disagree on it if two put it in opposite orders, each by more than any stated margin, and it's otherwise too close to tell if one is within that margin. Signs are counted likewise. A percentage is null where the mean size is within the margin. Agreement between methods doesn't show that they're right.", "quantities": [{"quantity": "the mean energy of 1/2 F₂(g) → F(surface), in eV", "methods_and_checks": ["r²SCAN+rVV10, on the lowest structures that a search on learned potentials and DFT's relaxations found. A mean or a change counts from the starting surface. RPBE, rev-vdW-DF2 and HSE06 are single points on the r²SCAN+rVV10 structures and lattice, and of those only rev-vdW-DF2 has dispersion. The cell keeps the untreated lattice, so a modified layer can be strained. Energies have no zero-point, thermal or spin–orbit terms, and none is a barrier. These values haven't been checked against measurements."], "members": [{"member": "bare AlN(10-10), at 2.2 per nm²", "note": "The added atoms lie on the surface, and break none of its back bonds.", "r²SCAN+rVV10": -4.07, "RPBE": -3.53, "rev-vdW-DF2": -3.7, "HSE06": -3.86}, {"member": "bare GaN(10-10), at 2.0 per nm²", "note": "The added atoms lie on the surface, and break none of its back bonds.", "r²SCAN+rVV10": -3.2, "RPBE": -2.65, "rev-vdW-DF2": -2.79, "HSE06": -3.0}], "agreement": {"margin": 0.03, "all methods": {"on_each_member's_sign": {"agree": 2, "disagree": 0}, "on_each_pair's_order": {"agree": 1, "disagree": 0}}, "RPBE against r²SCAN+rVV10": {"on_each_member's_sign": {"agree": 2, "disagree": 0}, "on_each_pair's_order": {"agree": 1, "disagree": 0}, "mean_difference": 0.545, "mean_absolute_difference_as_percent_of_the_mean_size": 15.0, "mean_absolute_difference_in_changes_between_members_as_percent_of_their_mean_size": 1.1}, "rev-vdW-DF2 against r²SCAN+rVV10": {"on_each_member's_sign": {"agree": 2, "disagree": 0}, "on_each_pair's_order": {"agree": 1, "disagree": 0}, "mean_difference": 0.39, "mean_absolute_difference_as_percent_of_the_mean_size": 10.7, "mean_absolute_difference_in_changes_between_members_as_percent_of_their_mean_size": 4.6}, "HSE06 against r²SCAN+rVV10": {"on_each_member's_sign": {"agree": 2, "disagree": 0}, "on_each_pair's_order": {"agree": 1, "disagree": 0}, "mean_difference": 0.205, "mean_absolute_difference_as_percent_of_the_mean_size": 5.6, "mean_absolute_difference_in_changes_between_members_as_percent_of_their_mean_size": 1.1}}}, {"quantity": "the rise of the vacuum level over the slab's inside, in eV", "methods_and_checks": ["r²SCAN+rVV10, on the lowest structures that a search on learned potentials and DFT's relaxations found. A mean or a change counts from the starting surface. RPBE, rev-vdW-DF2 and HSE06 are single points on the r²SCAN+rVV10 structures and lattice, and of those only rev-vdW-DF2 has dispersion. The cell keeps the untreated lattice, so a modified layer can be strained. Energies have no zero-point, thermal or spin–orbit terms, and none is a barrier. These values haven't been checked against measurements."], "members": [{"member": "bare AlN(10-10), at 2.2 per nm²", "r²SCAN+rVV10": 1.15, "RPBE": 1.2, "rev-vdW-DF2": 1.18, "HSE06": 1.19}, {"member": "bare GaN(10-10), at 2.0 per nm²", "r²SCAN+rVV10": 1.11, "RPBE": 1.18, "rev-vdW-DF2": 1.16, "HSE06": 1.15}], "agreement": {"margin": 0.03, "all methods": {"on_each_member's_sign": {"agree": 2, "disagree": 0}, "on_each_pair's_order": {"agree": 0, "disagree": 0, "too_close_to_tell": 1}}, "RPBE against r²SCAN+rVV10": {"on_each_member's_sign": {"agree": 2, "disagree": 0}, "on_each_pair's_order": {"agree": 0, "disagree": 0, "too_close_to_tell": 1}, "mean_difference": 0.06, "mean_absolute_difference_as_percent_of_the_mean_size": 5.3, "mean_absolute_difference_in_changes_between_members_as_percent_of_their_mean_size": 50.0}, "rev-vdW-DF2 against r²SCAN+rVV10": {"on_each_member's_sign": {"agree": 2, "disagree": 0}, "on_each_pair's_order": {"agree": 0, "disagree": 0, "too_close_to_tell": 1}, "mean_difference": 0.04, "mean_absolute_difference_as_percent_of_the_mean_size": 3.5, "mean_absolute_difference_in_changes_between_members_as_percent_of_their_mean_size": 50.0}, "HSE06 against r²SCAN+rVV10": {"on_each_member's_sign": {"agree": 2, "disagree": 0}, "on_each_pair's_order": {"agree": 1, "disagree": 0}, "mean_difference": 0.04, "mean_absolute_difference_as_percent_of_the_mean_size": 3.5, "mean_absolute_difference_in_changes_between_members_as_percent_of_their_mean_size": 0.0}}}]}